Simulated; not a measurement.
{"material": "Cmcm ZrSi(010) on I4/mmm Li₂CN₂(101)", "family": "metals on semiconductors and insulators", "design": {"substrate": "Li2CN2", "film": "ZrSi", "fit": 1}, "method": "One abrupt interface between two stoichiometric slabs in vacuum, at 0 K, with the film strained to the substrate. Indices are on the axes of each space group's standard setting. Each crystal was relaxed beforehand in r²SCAN+rVV10 in VASP. The learned potential PET-MAD ranked its faces and endings, and with D3 chose the arrangement, and but for magnetic metals and some other magnets set the film's thinning and inner displacements and each slab's far face, which DFT holds as they are. r²SCAN+rVV10 in our DFT code (PAW, 480 eV, dipole correction) relaxed up to 6 Å on each side of the interface, and the same atoms of each slab alone, for up to three pairs of endings. The values are those of the pair with the highest work of separation less the cost of its two cuts, which is the potential's less what the bare slabs gain in DFT. Band edges are those of the unstrained bulk crystals in HSE06, plus any spin–orbit shift from r²SCAN in VASP, lined up by the atoms' potentials in each slab's middle, and followed to the interface along any field there.", "check_against_measurements": {"summary": "The barriers were compared with published measurements on 249 pairs, whatever face was measured and with a pair's two barriers related by its measured gap, and were 0.45 eV off for electrons and 0.53 for holes (root mean square), with the largest misses on wide gaps. Their differences between two substrates under one metal beat predicting none, though for electrons only narrowly without the gaps of over 5 eV, but those between two metals on one substrate didn't: they were 0.44 eV off against 0.38, though 70% of those measured at 0.2 eV or more had the right sign. The works were compared with those of 62 pairs, mostly from liquid drops on ceramics or glass and then raised by 28% (the median by which the solid metals' calculated surface energies exceed their liquids' measured surface tensions), and were 0.76 J/m² too high on average, most of all on nitrides, SiC and diamond, and their differences were worse than predicting none (1.04 against 0.54 J/m²). The dipole is unchecked. Where two metals' barriers were calculated to differ by 0.65 eV or more, the measured difference was typically a third of that, so a ranking of metals is the calculation's, and may not hold in real contacts. The 25 electron barriers that were calculated at 0.6 eV or less, with 1.5 eV or more for holes, were 0.5 eV too low on average. About a fifth of the library was added after this comparison: most of its magnets, ordered alloys and semimetals, every crystal of over 24 atoms, and those with Pr, Nd or a noble gas. Eleven electron barriers with those metals, seven of them Cr's, were then 0.77 eV off, or 0.43 without Cr on BN, which was 2.2 eV too low. Three more were stopped unfinished.", "properties": {"electron barrier": {"bar": "missed, with an error in a change of substrate of 0.63 eV, against a bar of 0.40 and 1.31 for predicting no change", "least_change_taken_as_resolved": "0.65 eV"}, "hole barrier": {"bar": "missed, with an error in a change of substrate of 0.80 eV, against a bar of 0.40 and 1.71 for predicting no change", "least_change_taken_as_resolved": "0.8 eV"}}, "failed": {"a barrier's change between two metals on one substrate": "an error of 0.44 eV, against a bar of 0.40 and 0.38 for predicting no change", "work of separation": "an error in a change of 1.04 J/m², against a bar of 0.45 and 0.54 for predicting no change"}}, "known_limit": "Against measurements of liquid metals on crystals with a gap, this method's works of separation did worse than predicting no change. They are those of ideal, clean faces, and can be many times the measured ones, above all on diamond, SiC and nitrides. Our DFT code often warns that a k-mesh, which is shifted off Γ, lacks the crystal's symmetry. For 107 bulk crystals with that warning, the HSE06 gaps were within 0.1 eV of VASP's. Its effect on the slabs is untested.", "warnings": ["Nothing tests how far the two crystals would react in time, or whether this interface could be grown. Other faces, endings or oxygen contents can give very different values."], "substrate": {"formula": "Li2CN2", "space_group": "I4/mmm", "lattice_lengths_A": [3.635, 3.635, 8.727], "face": "(101)", "cells_in_the_ending": 1, "outer_planes_before_relaxing": "Li, N at 0.4 Å, C at 0.8 Å, N at 1.3 Å", "on_the_relaxed_bare_face": "each element's outermost atom lies at a depth of 0.0 Å for Li, 0.3 Å for N and 0.7 Å for C", "hse06_gap_eV": 4.92, "r2scan_rvv10_gap_without_spin_orbit_coupling_eV": 3.94, "spin_orbit_coupling_included": false, "bare_ionisation_energy_eV": 5.17, "bare_electron_affinity_eV": 0.25}, "film": {"formula": "ZrSi", "space_group": "Cmcm", "lattice_lengths_A": [3.763, 9.933, 3.751], "face": "(010)", "cells_in_the_ending": 1, "outer_planes_before_relaxing": "Si, Zr at 0.7 Å, Zr at 2.7 Å", "on_the_relaxed_bare_face": "each element's outermost atom lies at a depth of 0.0 Å for Si and 0.6 Å for Zr", "note": "The lattice lengths are the unstrained crystal's, and the bare levels the strained film's.", "bare_work_function_eV": 4.56}, "fit": "5 cells of ZrSi(010) on 4 of Li₂CN₂(101), with [001] along [010], in 68.7 Å² and 180 atoms; the film is strained by +0.5% and −3.1% in the plane and +0.5% along its normal", "values": {"electron_barrier_eV": 3.18, "hole_barrier_eV": 1.74, "work_of_separation_J_per_m2": 0.43, "shortest_distance_across_A": 2.37, "interface_dipole_eV": 1.12}, "standard_errors": {}, "definitions": {"electron_barrier_eV": "The substrate's conduction edge less the Fermi level.", "hole_barrier_eV": "The Fermi level less the substrate's valence edge.", "work_of_separation_J_per_m2": "The energy to part the interface into two relaxed slabs, with the film still strained.", "shortest_distance_across_A": "The shortest distance between an atom of the substrate and one of the film.", "interface_dipole_eV": "How far joining raises the film's levels against the substrate's, from where a common vacuum level puts them."}, "search": ["the learned potential PET-MAD, with D3's dispersion, relaxed 32 placings, and has a work of separation of 0.52 J/m² for this one", "Li₂CN₂ ends, before relaxing and in one cell of its face, in Li, N at 0.4 Å, C at 0.8 Å, N at 1.3 Å", "ZrSi ends, before relaxing and in one cell of its face, in Si, Zr at 0.7 Å, Zr at 2.7 Å"], "other_endings": [], "bonding": "shortest distance across 2.37 Å (Zr–N, the film's atom first); contacts within 1.17 times their covalent radii and 0.7 Å of both atoms' shortest: Zr–N 1.5 per nm² at 2.37 Å, Si–Li 1.5 per nm² at 2.55 Å, Zr–Li 1.5 per nm² at 3.25 Å", "structure": {"cell_A": [[3.635, 0.0, 0.0], [0.0, 18.907, 0.0], [0.0, 0.0, 48.0]], "symbols": "Li N C N Li Li N C N Li Li N C N Li Li N C N Li Li N C N Li Li N C N Li Li N C N Li Li N C N Li Li N C N Li Li N C N Li Li N C N Li Li N C N Li Li N C N Li Li N C N Li Li N C N Li Li N C N Li Li N C N Li Li N C N Li Li N C N Li Li N C N Li Li N C N Li Li N C N Li Li N C N Li Li N C N Li Si Zr Zr Si Si Zr Zr Si Si Zr Zr Si Si Zr Zr Si Si Zr Zr Si Si Zr Zr Si Si Zr Zr Si Si Zr Zr Si Si Zr Zr Si Si Zr Zr Si Si Zr Zr Si Si Zr Zr Si Si Zr Zr Si Si Zr Zr Si Si Zr Zr Si", "substrate_atoms": 120, "positions_from_the_learned_potential_A": [[1.82, 13.73, 7.01], [0.0, 12.98, 7.31], [0.0, 11.83, 7.73], [0.0, 10.68, 8.17], [1.82, 9.85, 8.57], [3.63, 10.59, 10.23], [1.82, 9.72, 10.62], [3.63, 13.32, 11.08], [0.0, 12.18, 11.54], [1.82, 11.3, 11.91], [0.0, 12.0, 13.59], [1.82, 11.12, 13.95], [1.82, 9.99, 14.42], [0.0, 13.58, 14.9], [1.82, 12.7, 15.26], [0.0, 13.4, 16.94], [1.82, 12.52, 17.31], [1.82, 11.38, 17.78], [1.82, 10.25, 18.25], [1.82, 14.1, 18.62], [1.82, 10.07, 20.3], [1.8, 13.94, 20.65], [1.86, 12.81, 21.11], [1.93, 11.68, 21.58], [0.11, 10.84, 21.97], [2.03, 11.71, 23.63], [0.22, 11.04, 24.06], [0.08, 9.84, 24.34], [2.24, 13.45, 25.58], [0.35, 12.46, 25.45], [0.0, 18.46, 7.01], [1.82, 17.71, 7.31], [1.82, 16.56, 7.73], [1.82, 15.41, 8.17], [0.0, 14.58, 8.57], [1.81, 15.32, 10.23], [3.63, 14.45, 10.62], [1.82, 18.04, 11.08], [1.82, 16.91, 11.54], [0.0, 16.03, 11.91], [1.82, 16.73, 13.59], [0.0, 15.85, 13.95], [0.0, 14.71, 14.42], [1.82, 18.3, 14.9], [0.0, 17.43, 15.26], [1.82, 18.13, 16.94], [0.0, 17.25, 17.31], [0.0, 16.11, 17.78], [0.0, 14.98, 18.25], [0.0, 18.82, 18.62], [0.0, 14.8, 20.3], [3.63, 18.61, 20.67], [3.59, 17.49, 21.15], [3.55, 16.36, 21.63], [1.73, 15.49, 21.98], [3.45, 16.21, 23.65], [1.63, 15.28, 24.06], [1.93, 14.39, 24.83], [3.24, 17.82, 24.78], [1.44, 17.15, 25.28], [1.82, 4.28, 7.01], [0.0, 3.52, 7.31], [0.0, 2.38, 7.73], [0.0, 1.23, 8.17], [1.82, 0.4, 8.57], [3.63, 1.14, 10.23], [1.82, 0.27, 10.62], [3.63, 3.86, 11.08], [0.0, 2.73, 11.54], [1.82, 1.85, 11.91], [0.0, 2.55, 13.59], [1.82, 1.67, 13.95], [1.82, 0.53, 14.42], [0.0, 4.12, 14.9], [1.82, 3.25, 15.26], [0.0, 3.94, 16.94], [1.82, 3.07, 17.31], [1.82, 1.93, 17.78], [1.82, 0.8, 18.25], [1.82, 4.64, 18.62], [1.82, 0.62, 20.3], [1.82, 4.47, 20.68], [1.81, 3.33, 21.11], [1.81, 2.18, 21.54], [3.63, 1.34, 21.95], [1.81, 2.04, 23.59], [3.63, 1.21, 24.01], [3.43, 0.06, 24.4], [1.85, 3.73, 24.56], [0.04, 3.01, 25.08], [0.0, 9.0, 7.01], [1.82, 8.25, 7.31], [1.82, 7.11, 7.73], [1.82, 5.96, 8.17], [0.0, 5.13, 8.57], [1.81, 5.87, 10.23], [3.63, 5.0, 10.62], [1.82, 8.59, 11.08], [1.82, 7.45, 11.54], [0.0, 6.58, 11.91], [1.82, 7.27, 13.59], [0.0, 6.4, 13.95], [0.0, 5.26, 14.42], [1.82, 8.85, 14.9], [0.0, 7.97, 15.26], [1.82, 8.67, 16.94], [0.0, 7.79, 17.31], [0.0, 6.66, 17.78], [0.0, 5.52, 18.25], [0.0, 9.37, 18.62], [0.0, 5.34, 20.3], [0.02, 9.23, 20.68], [0.01, 8.08, 21.12], [3.63, 6.94, 21.55], [1.81, 6.09, 21.97], [3.61, 6.93, 23.63], [1.8, 6.13, 24.07], [1.82, 4.93, 24.33], [3.56, 8.67, 24.59], [1.78, 7.86, 25.14], [2.44, 13.52, 40.99], [0.62, 11.62, 40.45], [2.44, 13.52, 38.27], [0.62, 11.63, 37.66], [2.44, 11.63, 36.09], [0.62, 13.52, 35.42], [2.44, 11.63, 33.34], [0.62, 13.52, 32.66], [2.43, 13.52, 31.02], [0.61, 11.63, 30.48], [2.4, 13.52, 27.91], [0.59, 11.53, 27.83], [2.44, 9.73, 40.99], [0.62, 7.84, 40.45], [2.44, 9.73, 38.27], [0.62, 7.84, 37.66], [2.44, 7.84, 36.09], [0.62, 9.74, 35.42], [2.44, 7.84, 33.34], [0.62, 9.74, 32.66], [2.43, 9.73, 31.1], [0.62, 7.83, 30.49], [2.42, 9.67, 28.34], [0.61, 7.8, 27.76], [2.44, 5.95, 40.99], [0.62, 4.06, 40.45], [2.44, 5.95, 38.27], [0.62, 4.06, 37.66], [2.44, 4.06, 36.09], [0.62, 5.95, 35.42], [2.44, 4.06, 33.34], [0.62, 5.95, 32.66], [2.44, 5.95, 31.09], [0.62, 4.06, 30.49], [2.43, 5.93, 28.32], [0.61, 4.06, 27.77], [2.44, 2.17, 40.99], [0.62, 0.28, 40.45], [2.44, 2.17, 38.27], [0.62, 0.28, 37.66], [2.44, 0.28, 36.09], [0.62, 2.17, 35.42], [2.44, 0.28, 33.34], [0.62, 2.17, 32.66], [2.44, 2.17, 31.1], [0.62, 0.29, 30.49], [2.44, 2.18, 28.34], [0.65, 0.33, 27.75], [2.44, 17.3, 40.99], [0.62, 15.41, 40.45], [2.44, 17.3, 38.27], [0.62, 15.41, 37.66], [2.44, 15.41, 36.09], [0.62, 17.3, 35.42], [2.44, 15.41, 33.34], [0.62, 17.3, 32.66], [2.44, 17.3, 31.09], [0.62, 15.41, 30.46], [2.46, 17.37, 28.32], [0.61, 15.5, 27.74]], "relaxed_positions_A": [[1.82, 13.73, 7.01], [0.0, 12.98, 7.31], [0.0, 11.83, 7.73], [0.0, 10.68, 8.17], [1.82, 9.85, 8.57], [3.63, 10.59, 10.23], [1.82, 9.72, 10.62], [3.63, 13.32, 11.08], [0.0, 12.18, 11.54], [1.82, 11.3, 11.91], [0.0, 12.0, 13.59], [1.82, 11.12, 13.95], [1.82, 9.99, 14.42], [0.0, 13.58, 14.9], [1.82, 12.7, 15.26], [0.0, 13.4, 16.94], [1.82, 12.52, 17.31], [1.82, 11.38, 17.78], [1.82, 10.25, 18.25], [1.82, 14.1, 18.62], [1.82, 10.07, 20.3], [1.8, 13.94, 20.65], [1.87, 12.81, 21.13], [1.95, 11.68, 21.61], [0.12, 10.83, 21.99], [2.05, 11.74, 23.67], [0.24, 11.02, 24.09], [0.11, 9.82, 24.36], [2.22, 13.42, 25.49], [0.35, 12.48, 25.44], [0.0, 18.46, 7.01], [1.82, 17.71, 7.31], [1.82, 16.56, 7.73], [1.82, 15.41, 8.17], [0.0, 14.58, 8.57], [1.81, 15.32, 10.23], [3.63, 14.45, 10.62], [1.82, 18.04, 11.08], [1.82, 16.91, 11.54], [0.0, 16.03, 11.91], [1.82, 16.73, 13.59], [0.0, 15.85, 13.95], [0.0, 14.71, 14.42], [1.82, 18.3, 14.9], [0.0, 17.43, 15.26], [1.82, 18.13, 16.94], [0.0, 17.25, 17.31], [0.0, 16.11, 17.78], [0.0, 14.98, 18.25], [0.0, 18.82, 18.62], [0.0, 14.8, 20.3], [3.63, 18.63, 20.66], [3.59, 17.5, 21.14], [3.54, 16.36, 21.61], [1.72, 15.51, 21.96], [3.45, 16.2, 23.62], [1.62, 15.3, 24.03], [1.92, 14.37, 24.77], [3.27, 17.8, 24.77], [1.47, 17.08, 25.23], [1.82, 4.28, 7.01], [0.0, 3.52, 7.31], [0.0, 2.38, 7.73], [0.0, 1.23, 8.17], [1.82, 0.4, 8.57], [3.63, 1.14, 10.23], [1.82, 0.27, 10.62], [3.63, 3.86, 11.08], [0.0, 2.73, 11.54], [1.82, 1.85, 11.91], [0.0, 2.55, 13.59], [1.82, 1.67, 13.95], [1.82, 0.53, 14.42], [0.0, 4.12, 14.9], [1.82, 3.25, 15.26], [0.0, 3.94, 16.94], [1.82, 3.07, 17.31], [1.82, 1.93, 17.78], [1.82, 0.8, 18.25], [1.82, 4.64, 18.62], [1.82, 0.62, 20.3], [1.82, 4.48, 20.68], [1.81, 3.33, 21.11], [1.81, 2.18, 21.55], [3.63, 1.33, 21.95], [1.8, 2.02, 23.59], [3.62, 1.2, 24.02], [3.44, 0.04, 24.39], [1.83, 3.7, 24.6], [0.02, 2.97, 25.07], [0.0, 9.0, 7.01], [1.82, 8.25, 7.31], [1.82, 7.11, 7.73], [1.82, 5.96, 8.17], [0.0, 5.13, 8.57], [1.81, 5.87, 10.23], [3.63, 5.0, 10.62], [1.82, 8.59, 11.08], [1.82, 7.45, 11.54], [0.0, 6.58, 11.91], [1.82, 7.27, 13.59], [0.0, 6.4, 13.95], [0.0, 5.26, 14.42], [1.82, 8.85, 14.9], [0.0, 7.97, 15.26], [1.82, 8.67, 16.94], [0.0, 7.79, 17.31], [0.0, 6.66, 17.78], [0.0, 5.52, 18.25], [0.0, 9.37, 18.62], [0.0, 5.34, 20.3], [0.02, 9.23, 20.69], [0.01, 8.08, 21.12], [3.64, 6.93, 21.56], [1.82, 6.08, 21.98], [3.64, 6.9, 23.63], [1.83, 6.1, 24.09], [1.83, 4.9, 24.35], [3.62, 8.63, 24.6], [1.83, 7.85, 25.12], [2.42, 13.52, 41.02], [0.6, 11.63, 40.49], [2.42, 13.52, 38.31], [0.6, 11.63, 37.7], [2.42, 11.63, 36.13], [0.6, 13.52, 35.45], [2.42, 11.63, 33.38], [0.6, 13.52, 32.7], [2.42, 13.53, 31.03], [0.6, 11.61, 30.5], [2.37, 13.51, 27.86], [0.56, 11.56, 27.81], [2.42, 9.74, 41.02], [0.6, 7.85, 40.49], [2.42, 9.74, 38.31], [0.6, 7.85, 37.7], [2.42, 7.85, 36.13], [0.6, 9.74, 35.45], [2.42, 7.85, 33.38], [0.6, 9.74, 32.7], [2.41, 9.74, 31.11], [0.59, 7.85, 30.5], [2.39, 9.69, 28.36], [0.58, 7.83, 27.75], [2.42, 5.96, 41.02], [0.6, 4.07, 40.49], [2.42, 5.96, 38.31], [0.6, 4.07, 37.7], [2.42, 4.07, 36.13], [0.6, 5.96, 35.45], [2.42, 4.07, 33.38], [0.6, 5.96, 32.7], [2.42, 5.96, 31.1], [0.6, 4.07, 30.5], [2.41, 5.95, 28.32], [0.59, 4.08, 27.78], [2.42, 2.17, 41.02], [0.6, 0.28, 40.49], [2.42, 2.18, 38.31], [0.6, 0.29, 37.7], [2.42, 0.29, 36.13], [0.6, 2.18, 35.45], [2.42, 0.29, 33.38], [0.6, 2.18, 32.7], [2.42, 2.18, 31.1], [0.6, 0.29, 30.5], [2.42, 2.2, 28.32], [0.62, 0.32, 27.75], [2.42, 17.3, 41.02], [0.6, 15.41, 40.49], [2.42, 17.3, 38.31], [0.6, 15.41, 37.7], [2.42, 15.41, 36.13], [0.6, 17.3, 35.45], [2.42, 15.41, 33.38], [0.6, 17.3, 32.7], [2.42, 17.3, 31.09], [0.6, 15.43, 30.46], [2.44, 17.35, 28.33], [0.59, 15.47, 27.72]], "largest_force_eV_per_A": 0.025}, "run_times": ["structure search with the learned potential PET-MAD and D3 (180 atoms): 765 s on 16 vCPUs (AMD EPYC).", "r²SCAN+rVV10 potentials and edges of a bulk crystal in our DFT code (5 atoms): 3 s on 16 vCPUs (AMD EPYC).", "HSE06 band edges of a bulk crystal in our DFT code (5 atoms): 5 s on 16 vCPUs (AMD EPYC).", "r²SCAN+rVV10 relaxation of a slab in our DFT code, 3 runs (60 to 180 atoms): 117 to 1,084 s each on 16 vCPUs (Intel Xeon).", "r²SCAN+rVV10 single point of a slab in our DFT code, 3 runs (60 to 180 atoms): 60 to 169 s each on 16 vCPUs (AMD EPYC, Intel Xeon)."]}